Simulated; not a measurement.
{"property": "energy of slip along a plane", "host": "Ag", "host_structure": "fcc", "slip": "slip by 1/6[1 1 -2] on (1 1 1)", "condition": "−2% of biaxial strain", "series": ["The slip by 1/6[1 1 -2] on (1 1 1) in fcc Ag, by biaxial strain"], "definition": "It's the generalised stacking-fault energy: the excess over the perfect crystal, for each unit of area, as the crystal above a plane slips on that below. Its highest value is the unstable fault energy, and isn't a dislocation's Peierls barrier. On the straight path the atoms and the cell relax only along the normal. No atom relaxes along the vector, and the plane keeps its smallest cell, so a lower route may exist. The strain lies in the fault's plane, and the crystal is free along the normal.", "method": "r²SCAN, with plane waves and PAW, in a leaning periodic cell of 9 atoms with no vacuum, and one slip plane in its 22 Å. The learned potential PET-MAD mapped 77 shifts, up to 0.6 Å to either side of the straight path, in the unstrained neutral crystal. It found no route over 4% lower, and r²SCAN's top fell by under 2% when it was shaken and freed sideways. The plane waves faded out smoothly about a cutoff of 420 eV, with Gaussian smearing of 0.2 eV, and energies are taken to zero width. It was relaxed on 16×16×2 k-points, and its energy is on 30×30×4. The DFT code's search for lower electronic states ran on each final structure, and included magnetic ones. PBEsol, RPBE and LDA repeated the highest points and the end as single points on r²SCAN's structures, at 330, 330 and 330 eV. The structures were scaled by 0.988 for PBEsol, 1.026 for RPBE and 0.975 for LDA, which brings the pure host to that functional's own volume. There is no spin–orbit coupling, and no vibration or temperature. Neighbours are listed out to 3.54 Å, or to 1.22 times the nearest one's distance if that is more.", "known_errors": "The energy of slip hasn't been checked against measurements. Cells half as long again moved six curves' tops by 0.3% on average. A search on a wider grid, with about four times the points, found no lower unbroken path for any of 20 curves drawn at random. The effect of strain or of carriers hasn't been checked against measurements.", "geometry_r2SCAN": {"vector_in_the_printed_cells_ang": [1.422, 0.821, 0.0], "its_length_ang": 1.642, "gap_between_the_atomic_planes_ang": 2.412}, "straight_path": {"highest_energy_mJ_per_m2": {"r2SCAN": 91.3, "PBEsol": 106, "RPBE": 74.9, "LDA": 113}, "agreement": "The methods agree on the sign. They span 38.1, or 40% of their mean size.", "its_share_of_the_vector": 0.52, "steepest_slope_r2SCAN_GPa": 1.68, "curve_r2SCAN": {"share_of_the_vector": [0.1, 0.2, 0.3, 0.4, 0.5, 0.52, 0.6, 0.7, 0.8, 0.9, 1.0], "energy_mJ_per_m2": [11.3, 36.3, 62.8, 82.5, 91.1, 91.3, 87.1, 71.7, 49.0, 26.8, 16.2], "restoring_stress_GPa": [1.23, 1.66, 1.44, 0.86, 0.12, -0.03, -0.62, -1.22, -1.47, -1.12, 0.0], "expansion_along_the_normal_ang": [0.01, 0.02, 0.04, 0.06, 0.06, 0.06, 0.06, 0.05, 0.03, 0.01, -0.01], "shortest_distance_across_the_plane_ang": ["Ag–Ag 2.88", "Ag–Ag 2.86", "Ag–Ag 2.86", "Ag–Ag 2.85", "Ag–Ag 2.85", "Ag–Ag 2.85", "Ag–Ag 2.85", "Ag–Ag 2.86", "Ag–Ag 2.87", "Ag–Ag 2.89", "Ag–Ag 2.92"]}, "at_the_highest_point_r2SCAN": {"on_the_coarser_mesh_mJ_per_m2": 84.8, "nearest_inequivalent_atoms": [{"element": "Ag", "height_ang": -3.65, "neighbours_ang": "6 Ag at 2.845, 6 Ag at 2.919", "bader_charge_e": 0.0}, {"element": "Ag", "height_ang": -1.24, "neighbours_ang": "6 Ag at 2.845, 2 Ag at 2.853, 3 Ag at 2.921, 1 Ag at 3.468, 1 Ag at 3.514", "bader_charge_e": 0.0}], "cell_ang": [[2.845, 0.0, 0.0], [1.422, 2.464, 0.0], [0.74, 0.427, 21.775]], "atoms_ang": ["Ag 1.422 0.821 1.170", "Ag 2.845 1.642 3.581", "Ag 4.267 2.464 5.994", "Ag 1.422 0.821 8.409", "Ag 3.584 2.069 10.882", "Ag 0.740 0.427 13.297", "Ag 2.162 1.248 15.710", "Ag 3.584 2.069 18.121", "Ag 0.740 0.427 20.533"]}}, "energy_at_the_straight_path's_end_mJ_per_m2": {"r2SCAN": 16.2, "PBEsol": 20.7, "RPBE": 11.0, "LDA": 23.0}, "perfect_crystal_r2SCAN": {"space_group": "Fm-3m (225)", "unstrained_cell_to_which_the_indices_refer": {"a_ang": 4.105, "b_ang": 4.105, "c_ang": 4.105, "alpha": 90.0, "beta": 90.0, "gamma": 90.0}, "bulk_modulus_at_fixed_shape_and_sites_GPa": 103, "stress_xx_yy_zz_GPa_tension_positive": [-4.0, -4.0, 0.0], "atoms": [{"element": "Ag", "neighbours_ang": "6 Ag at 2.845, 6 Ag at 2.918", "bader_charge_e": 0.0}]}, "run_times": ["r²SCAN relaxation of the perfect crystal, in the DFT code (1 atoms): 11 s on 8 vCPUs (AMD EPYC).", "a search of paths of slip on the learned potential PET-MAD (5 atoms): 26 s on 16 vCPUs (Intel Xeon).", "r²SCAN single points of the perfect crystal, in the DFT code (9 atoms): 173 s on 8 vCPUs (Intel Xeon).", "r²SCAN relaxations and single points along a slip, in the DFT code, 2 runs (9 atoms): 214 to 1,595 s each on 16 vCPUs (AMD EPYC, Intel Xeon 6975P-C).", "r²SCAN relaxations and single points along a slip, in the DFT code, in which at least one calculation stopped for want of memory (9 atoms): 513 s on 16 vCPUs (Intel Xeon).", "PBEsol search for the perfect crystal's volume, in the DFT code (1 atoms): 5 s on 8 vCPUs (AMD EPYC).", "PBEsol single points on r²SCAN's structures, in the DFT code (9 atoms): 113 s on 16 vCPUs (Intel Xeon).", "RPBE search for the perfect crystal's volume, in the DFT code (1 atoms): 6 s on 8 vCPUs (AMD EPYC).", "RPBE single points on r²SCAN's structures, in the DFT code (9 atoms): 126 s on 16 vCPUs (Intel Xeon 6975P-C).", "LDA search for the perfect crystal's volume, in the DFT code (1 atoms): 4 s on 8 vCPUs (AMD EPYC).", "LDA single points on r²SCAN's structures, in the DFT code (9 atoms): 198 s on 16 vCPUs (Intel Xeon)."]}